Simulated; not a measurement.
{"material": "P-3m1 Ta₂C(10-10) on F-43m BAs(110)", "family": "metals on semiconductors and insulators", "design": {"substrate": "BAs", "film": "Ta2C", "fit": 1}, "method": "One abrupt interface between two stoichiometric slabs in vacuum, at 0 K, with the film strained to the substrate. Indices are on the axes of each space group's standard setting. Each crystal was relaxed beforehand in r²SCAN+rVV10 in VASP. The learned potential PET-MAD ranked its faces and endings, and with D3 chose the arrangement, and but for magnetic metals and some other magnets set the film's thinning and inner displacements and each slab's far face, which DFT holds as they are. r²SCAN+rVV10 in our DFT code (PAW, 480 eV, dipole correction) relaxed up to 6 Å on each side of the interface, and the same atoms of each slab alone, for up to three pairs of endings. The values are those of the pair with the highest work of separation less the cost of its two cuts, which is the potential's less what the bare slabs gain in DFT. Band edges are those of the unstrained bulk crystals in HSE06, plus any spin–orbit shift from r²SCAN in VASP, lined up by the atoms' potentials in each slab's middle, and followed to the interface along any field there.", "check_against_measurements": {"summary": "The barriers were compared with published measurements on 249 pairs, whatever face was measured and with a pair's two barriers related by its measured gap, and were 0.45 eV off for electrons and 0.53 for holes (root mean square), with the largest misses on wide gaps. Their differences between two substrates under one metal beat predicting none, though for electrons only narrowly without the gaps of over 5 eV, but those between two metals on one substrate didn't: they were 0.44 eV off against 0.38, though 70% of those measured at 0.2 eV or more had the right sign. The works were compared with those of 62 pairs, mostly from liquid drops on ceramics or glass and then raised by 28% (the median by which the solid metals' calculated surface energies exceed their liquids' measured surface tensions), and were 0.76 J/m² too high on average, most of all on nitrides, SiC and diamond, and their differences were worse than predicting none (1.04 against 0.54 J/m²). The dipole is unchecked. Where two metals' barriers were calculated to differ by 0.65 eV or more, the measured difference was typically a third of that, so a ranking of metals is the calculation's, and may not hold in real contacts. The 25 electron barriers that were calculated at 0.6 eV or less, with 1.5 eV or more for holes, were 0.5 eV too low on average. About a fifth of the library was added after this comparison: most of its magnets, ordered alloys and semimetals, every crystal of over 24 atoms, and those with Pr, Nd or a noble gas. Eleven electron barriers with those metals, seven of them Cr's, were then 0.77 eV off, or 0.43 without Cr on BN, which was 2.2 eV too low. Three more were stopped unfinished.", "properties": {"electron barrier": {"bar": "missed, with an error in a change of substrate of 0.63 eV, against a bar of 0.40 and 1.31 for predicting no change", "least_change_taken_as_resolved": "0.65 eV"}, "hole barrier": {"bar": "missed, with an error in a change of substrate of 0.80 eV, against a bar of 0.40 and 1.71 for predicting no change", "least_change_taken_as_resolved": "0.8 eV"}}, "failed": {"a barrier's change between two metals on one substrate": "an error of 0.44 eV, against a bar of 0.40 and 0.38 for predicting no change", "work of separation": "an error in a change of 1.04 J/m², against a bar of 0.45 and 0.54 for predicting no change"}}, "known_limit": "Against measurements of liquid metals on crystals with a gap, this method's works of separation did worse than predicting no change. They are those of ideal, clean faces, and can be many times the measured ones, above all on diamond, SiC and nitrides. Our DFT code often warns that a k-mesh, which is shifted off Γ, lacks the crystal's symmetry. For 107 bulk crystals with that warning, the HSE06 gaps were within 0.1 eV of VASP's. Its effect on the slabs is untested.", "warnings": ["Nothing tests how far the two crystals would react in time, or whether this interface could be grown. Other faces, endings or oxygen contents can give very different values."], "caution": "Some of these results are doubtful; see the notes after them.", "substrate": {"formula": "BAs", "space_group": "F-43m", "lattice_lengths_A": [4.78, 4.78, 4.78], "face": "(110)", "cells_in_the_ending": 1, "outer_planes_before_relaxing": "BAs, BAs at 1.7 Å", "on_the_relaxed_bare_face": "each element's outermost atom lies at a depth of 0.0 Å for As and 0.5 Å for B", "hse06_gap_eV": 1.75, "r2scan_rvv10_gap_without_spin_orbit_coupling_eV": 1.34, "spin_orbit_coupling_included": true, "bare_ionisation_energy_eV": 5.45, "bare_electron_affinity_eV": 3.69}, "film": {"formula": "Ta2C", "space_group": "P-3m1", "lattice_lengths_A": [3.103, 3.103, 4.935], "face": "(10-10)", "cells_in_the_ending": 1, "outer_planes_before_relaxing": "Ta, Ta at 0.9 Å, C at 1.8 Å, Ta at 2.7 Å", "on_the_relaxed_bare_face": "each element's outermost atom lies at a depth of 0.0 Å for Ta and 1.6 Å for C", "note": "The lattice lengths are the unstrained crystal's, and the bare levels the strained film's.", "bare_work_function_eV": 4.45}, "fit": "6 cells of Ta₂C(10-10) on 6 of BAs(110), with [1-210] along [001], in 97.0 Å² and 258 atoms; the film is strained by +2.7% and +2.7% in the plane and −1.9% along its normal", "values": {"electron_barrier_eV": 1.13, "hole_barrier_eV": 0.63, "work_of_separation_J_per_m2": 3.33, "shortest_distance_across_A": 2.14, "interface_dipole_eV": -0.37}, "standard_errors": {}, "definitions": {"electron_barrier_eV": "The substrate's conduction edge less the Fermi level.", "hole_barrier_eV": "The Fermi level less the substrate's valence edge.", "work_of_separation_J_per_m2": "The energy to part the interface into two relaxed slabs, with the film still strained.", "shortest_distance_across_A": "The shortest distance between an atom of the substrate and one of the film.", "interface_dipole_eV": "How far joining raises the film's levels against the substrate's, from where a common vacuum level puts them."}, "search": ["the learned potential PET-MAD, with D3's dispersion, relaxed 48 placings of 3 pairs of endings, and has a work of separation of 3.73 J/m² for this one", "BAs ends, before relaxing and in one cell of its face, in BAs, BAs at 1.7 Å", "Ta₂C ends, before relaxing and in one cell of its face, in Ta, Ta at 0.9 Å, C at 1.8 Å, Ta at 2.7 Å"], "other_endings": ["in the same DFT with Ta₂C ending in Ta, C at 0.9 Å, Ta at 1.8 Å, Ta at 2.7 Å, which ranks 0.46 J/m² behind: electron barrier 1.39 eV, hole barrier 0.37 eV, dipole −1.43 eV and work of separation 2.62 J/m², with a bare work function of 3.65 eV for Ta₂C and Ta–B nearest across (its joined cell's furthest atom, of B, moved 0.39 Å; less sure, for states deep in a bare slab's gap)", "in the same DFT with Ta₂C ending in C, Ta at 0.9 Å, Ta at 1.8 Å, C at 2.7 Å, which ranks 0.76 J/m² behind: electron barrier 1.35 eV, hole barrier 0.40 eV, dipole +0.50 eV and work of separation 2.57 J/m², with a bare work function of 5.55 eV for Ta₂C and C–B nearest across (its joined cell's furthest atom, of As, moved 0.59 Å; less sure, for states deep in a bare slab's gap)"], "bonding": "shortest distance across 2.14 Å (Ta–B, the film's atom first); contacts within 1.17 times their covalent radii and 0.7 Å of both atoms' shortest: Ta–B 12.4 per nm² at 2.14–2.88 Å, Ta–As 13.4 per nm² at 2.38–3.05 Å", "structure": {"cell_A": [[0.0, 9.561, 0.0], [-10.141, 0.0, 0.0], [0.0, 0.0, 50.4]], "symbols": "B As B As B As B As B As B As B As B As B As B As B As B As B As B As B As B As B As B As B As B As B As B As B As B As B As B As B As B As B As B As B As B As B As B As B As B As B As B As B As B As B As B As B As B As B As B As B As B As B As B As B As B As B As B As B As B As B As B As B As B As B As B As B As B As B As B As B As B As B As B As B As B As B As B As B As B As B As B As B As B As B As B As B As B As C Ta Ta C Ta Ta C Ta Ta C Ta Ta C Ta Ta C Ta Ta C Ta Ta C Ta Ta C Ta Ta C Ta Ta C Ta Ta C Ta Ta C Ta Ta C Ta Ta C Ta Ta C Ta Ta C Ta Ta C Ta Ta C Ta Ta C Ta Ta C Ta Ta C Ta Ta C Ta Ta C Ta Ta C Ta Ta C Ta Ta C Ta Ta C Ta Ta C Ta Ta C Ta Ta", "substrate_atoms": 168, "positions_from_the_learned_potential_A": [[-5.07, 2.12, 7.8], [-6.76, 1.12, 7.27], [-6.76, 4.78, 9.1], [-5.07, 3.61, 9.12], [-5.07, 2.38, 10.82], [-6.76, 1.19, 10.8], [-6.76, 0.0, 12.49], [-5.07, 3.59, 12.49], [-5.07, 2.39, 14.18], [-6.76, 1.2, 14.18], [-6.76, 0.0, 15.87], [-5.07, 3.59, 15.87], [-5.07, 2.39, 17.56], [-6.76, 1.2, 17.56], [-6.76, 4.78, 19.25], [-5.07, 3.59, 19.25], [-5.07, 2.39, 20.94], [-6.76, 1.2, 20.94], [-6.76, 0.0, 22.63], [-5.07, 3.59, 22.63], [-5.07, 2.39, 24.32], [-6.76, 1.2, 24.32], [-6.75, 0.02, 26.02], [-5.07, 3.59, 25.97], [-5.05, 2.39, 27.62], [-6.75, 1.22, 27.75], [-6.66, 0.04, 29.49], [-5.07, 3.54, 29.29], [-5.07, 6.9, 7.8], [-6.76, 5.9, 7.27], [-6.76, 9.56, 9.1], [-5.07, 8.39, 9.12], [-5.07, 7.16, 10.82], [-6.76, 5.97, 10.8], [-6.76, 4.78, 12.49], [-5.07, 8.37, 12.49], [-5.07, 7.17, 14.18], [-6.76, 5.98, 14.18], [-6.76, 4.78, 15.87], [-5.07, 8.37, 15.87], [-5.07, 7.17, 17.56], [-6.76, 5.98, 17.56], [-6.76, 9.56, 19.25], [-5.07, 8.37, 19.25], [-5.07, 7.17, 20.94], [-6.76, 5.98, 20.94], [-6.76, 4.78, 22.63], [-5.07, 8.37, 22.63], [-5.07, 7.17, 24.32], [-6.76, 5.98, 24.32], [-6.78, 4.75, 26.0], [-5.07, 8.36, 25.95], [-5.09, 7.04, 27.51], [-6.8, 5.92, 27.69], [-6.82, 4.87, 29.52], [-5.12, 8.34, 28.96], [-1.69, 2.12, 7.8], [-3.38, 1.12, 7.27], [-3.38, 4.78, 9.1], [-1.69, 3.61, 9.12], [-1.69, 2.38, 10.82], [-3.38, 1.19, 10.8], [-3.38, 0.0, 12.49], [-1.69, 3.59, 12.49], [-1.69, 2.39, 14.18], [-3.38, 1.2, 14.18], [-3.38, 0.0, 15.87], [-1.69, 3.59, 15.87], [-1.69, 2.39, 17.56], [-3.38, 1.2, 17.56], [-3.38, 4.78, 19.25], [-1.69, 3.59, 19.25], [-1.69, 2.39, 20.94], [-3.38, 1.2, 20.94], [-3.38, 0.0, 22.63], [-1.69, 3.59, 22.63], [-1.69, 2.39, 24.32], [-3.38, 1.2, 24.32], [-3.39, 0.02, 26.03], [-1.67, 3.56, 26.03], [-1.65, 2.34, 27.75], [-3.37, 1.19, 27.77], [-3.56, 0.01, 29.48], [-1.62, 3.62, 29.41], [-1.69, 6.9, 7.8], [-3.38, 5.9, 7.27], [-3.38, 9.56, 9.1], [-1.69, 8.39, 9.12], [-1.69, 7.16, 10.82], [-3.38, 5.97, 10.8], [-3.38, 4.78, 12.49], [-1.69, 8.37, 12.49], [-1.69, 7.17, 14.18], [-3.38, 5.98, 14.18], [-3.38, 4.78, 15.87], [-1.69, 8.37, 15.87], [-1.69, 7.17, 17.56], [-3.38, 5.98, 17.56], [-3.38, 9.56, 19.25], [-1.69, 8.37, 19.25], [-1.69, 7.17, 20.94], [-3.38, 5.98, 20.94], [-3.38, 4.78, 22.63], [-1.69, 8.37, 22.63], [-1.69, 7.17, 24.32], [-3.38, 5.98, 24.32], [-3.36, 4.74, 26.02], [-1.71, 8.4, 26.02], [-1.77, 7.21, 27.69], [-3.37, 5.92, 27.72], [-3.37, 4.86, 29.57], [-2.02, 8.09, 29.59], [-8.45, 2.12, 7.8], [-0.0, 1.12, 7.27], [-0.0, 4.78, 9.1], [-8.45, 3.61, 9.12], [-8.45, 2.38, 10.82], [-10.14, 1.19, 10.8], [0.0, 0.0, 12.49], [-8.45, 3.59, 12.49], [-8.45, 2.39, 14.18], [0.0, 1.2, 14.18], [0.0, 0.0, 15.87], [-8.45, 3.59, 15.87], [-8.45, 2.39, 17.56], [0.0, 1.2, 17.56], [0.0, 4.78, 19.25], [-8.45, 3.59, 19.25], [-8.45, 2.39, 20.94], [0.0, 1.2, 20.94], [0.0, 0.0, 22.63], [-8.45, 3.59, 22.63], [-8.45, 2.39, 24.32], [0.0, 1.2, 24.32], [-10.14, 9.55, 26.04], [-8.46, 3.58, 26.0], [-8.45, 2.39, 27.68], [-10.08, 1.15, 27.8], [-9.77, 0.17, 29.63], [-8.54, 3.64, 29.34], [-8.45, 6.9, 7.8], [-0.0, 5.9, 7.27], [-0.0, 9.56, 9.1], [-8.45, 8.39, 9.12], [-8.45, 7.16, 10.82], [-10.14, 5.97, 10.8], [0.0, 4.78, 12.49], [-8.45, 8.37, 12.49], [-8.45, 7.17, 14.18], [0.0, 5.98, 14.18], [0.0, 4.78, 15.87], [-8.45, 8.37, 15.87], [-8.45, 7.17, 17.56], [0.0, 5.98, 17.56], [0.0, 9.56, 19.25], [-8.45, 8.37, 19.25], [-8.45, 7.17, 20.94], [0.0, 5.98, 20.94], [0.0, 4.78, 22.63], [-8.45, 8.37, 22.63], [-8.45, 7.17, 24.32], [0.0, 5.98, 24.32], [-0.01, 4.79, 25.98], [-8.43, 8.4, 25.99], [-8.42, 7.18, 27.63], [-0.03, 6.1, 27.58], [-0.01, 4.93, 29.12], [-8.29, 8.2, 29.45], [-7.05, 1.87, 43.13], [-3.0, 3.46, 42.39], [-5.65, 1.87, 41.62], [-6.83, 0.28, 40.66], [-3.02, 1.87, 39.71], [-5.51, 0.27, 38.92], [-6.77, 1.87, 38.01], [-2.97, 3.48, 37.13], [-5.48, 1.85, 36.26], [-6.77, 0.26, 35.39], [-2.91, 1.86, 34.43], [-5.38, 0.27, 33.72], [-6.61, 1.85, 32.74], [-2.76, 3.46, 31.8], [-5.14, 1.74, 31.2], [-1.98, 1.87, 43.13], [-8.07, 3.46, 42.39], [-0.58, 1.87, 41.62], [-1.76, 0.28, 40.66], [-8.09, 1.87, 39.71], [-0.44, 0.27, 38.92], [-1.7, 1.87, 38.01], [-8.04, 3.48, 37.13], [-0.41, 1.85, 36.26], [-1.68, 0.26, 35.38], [-7.97, 1.86, 34.43], [-0.31, 0.27, 33.68], [-1.55, 1.86, 32.73], [-7.76, 3.48, 31.82], [-0.05, 1.85, 31.19], [-7.05, 5.06, 43.13], [-3.0, 6.65, 42.39], [-5.65, 5.06, 41.62], [-6.83, 3.46, 40.66], [-3.02, 5.06, 39.71], [-5.51, 3.46, 38.92], [-6.77, 5.05, 38.01], [-2.97, 6.67, 37.13], [-5.48, 5.03, 36.26], [-6.75, 3.45, 35.38], [-2.92, 5.04, 34.45], [-5.37, 3.44, 33.67], [-6.61, 5.05, 32.81], [-2.71, 6.6, 31.73], [-5.16, 5.1, 31.24], [-1.98, 5.06, 43.13], [-8.07, 6.65, 42.39], [-0.58, 5.06, 41.62], [-1.76, 3.46, 40.66], [-8.09, 5.06, 39.71], [-0.44, 3.46, 38.92], [-1.7, 5.05, 38.01], [-8.04, 6.67, 37.13], [-0.41, 5.03, 36.26], [-1.68, 3.45, 35.38], [-8.0, 5.05, 34.44], [-0.31, 3.43, 33.68], [-1.57, 5.03, 32.76], [-7.71, 6.62, 31.66], [-10.14, 4.98, 31.27], [-7.05, 8.24, 43.13], [-3.0, 0.28, 42.39], [-5.65, 8.24, 41.62], [-6.83, 6.65, 40.66], [-3.02, 8.24, 39.71], [-5.51, 6.64, 38.92], [-6.77, 8.24, 38.01], [-2.97, 0.29, 37.13], [-5.48, 8.22, 36.26], [-6.77, 6.65, 35.39], [-2.93, 8.24, 34.43], [-5.39, 6.63, 33.71], [-6.65, 8.24, 32.76], [-2.71, 0.26, 31.77], [-5.06, 8.28, 31.34], [-1.98, 8.24, 43.13], [-8.07, 0.28, 42.39], [-0.58, 8.24, 41.62], [-1.76, 6.65, 40.66], [-8.09, 8.24, 39.71], [-0.44, 6.64, 38.92], [-1.7, 8.24, 38.01], [-8.04, 0.29, 37.13], [-0.41, 8.22, 36.26], [-1.69, 6.64, 35.38], [-8.0, 8.24, 34.42], [-0.32, 6.64, 33.68], [-1.56, 8.23, 32.8], [-7.73, 0.29, 31.68], [-0.07, 8.28, 31.26]], "relaxed_positions_A": [[-5.07, 2.12, 7.8], [-6.76, 1.12, 7.27], [-6.76, 4.78, 9.1], [-5.07, 3.61, 9.12], [-5.07, 2.38, 10.82], [-6.76, 1.19, 10.8], [-6.76, 0.0, 12.49], [-5.07, 3.59, 12.49], [-5.07, 2.39, 14.18], [-6.76, 1.2, 14.18], [-6.76, 0.0, 15.87], [-5.07, 3.59, 15.87], [-5.07, 2.39, 17.56], [-6.76, 1.2, 17.56], [-6.76, 4.78, 19.25], [-5.07, 3.59, 19.25], [-5.07, 2.39, 20.94], [-6.76, 1.2, 20.94], [-6.76, 0.0, 22.63], [-5.07, 3.59, 22.63], [-5.07, 2.39, 24.32], [-6.76, 1.2, 24.32], [-6.75, 0.01, 26.04], [-5.07, 3.58, 25.97], [-5.05, 2.38, 27.6], [-6.74, 1.21, 27.78], [-6.63, 0.06, 29.55], [-5.08, 3.51, 29.31], [-5.07, 6.9, 7.8], [-6.76, 5.9, 7.27], [-6.76, 9.56, 9.1], [-5.07, 8.39, 9.12], [-5.07, 7.16, 10.82], [-6.76, 5.97, 10.8], [-6.76, 4.78, 12.49], [-5.07, 8.37, 12.49], [-5.07, 7.17, 14.18], [-6.76, 5.98, 14.18], [-6.76, 4.78, 15.87], [-5.07, 8.37, 15.87], [-5.07, 7.17, 17.56], [-6.76, 5.98, 17.56], [-6.76, 9.56, 19.25], [-5.07, 8.37, 19.25], [-5.07, 7.17, 20.94], [-6.76, 5.98, 20.94], [-6.76, 4.78, 22.63], [-5.07, 8.37, 22.63], [-5.07, 7.17, 24.32], [-6.76, 5.98, 24.32], [-6.78, 4.75, 26.01], [-5.07, 8.36, 25.96], [-5.08, 7.03, 27.53], [-6.81, 5.91, 27.72], [-6.81, 4.76, 29.49], [-5.1, 8.3, 29.02], [-1.69, 2.12, 7.8], [-3.38, 1.12, 7.27], [-3.38, 4.78, 9.1], [-1.69, 3.61, 9.12], [-1.69, 2.38, 10.82], [-3.38, 1.19, 10.8], [-3.38, 0.0, 12.49], [-1.69, 3.59, 12.49], [-1.69, 2.39, 14.18], [-3.38, 1.2, 14.18], [-3.38, 0.0, 15.87], [-1.69, 3.59, 15.87], [-1.69, 2.39, 17.56], [-3.38, 1.2, 17.56], [-3.38, 4.78, 19.25], [-1.69, 3.59, 19.25], [-1.69, 2.39, 20.94], [-3.38, 1.2, 20.94], [-3.38, 0.0, 22.63], [-1.69, 3.59, 22.63], [-1.69, 2.39, 24.32], [-3.38, 1.2, 24.32], [-3.38, 0.01, 26.04], [-1.68, 3.56, 26.04], [-1.66, 2.34, 27.76], [-3.38, 1.18, 27.79], [-3.52, -0.01, 29.53], [-1.63, 3.58, 29.47], [-1.69, 6.9, 7.8], [-3.38, 5.9, 7.27], [-3.38, 9.56, 9.1], [-1.69, 8.39, 9.12], [-1.69, 7.16, 10.82], [-3.38, 5.97, 10.8], [-3.38, 4.78, 12.49], [-1.69, 8.37, 12.49], [-1.69, 7.17, 14.18], [-3.38, 5.98, 14.18], [-3.38, 4.78, 15.87], [-1.69, 8.37, 15.87], [-1.69, 7.17, 17.56], [-3.38, 5.98, 17.56], [-3.38, 9.56, 19.25], [-1.69, 8.37, 19.25], [-1.69, 7.17, 20.94], [-3.38, 5.98, 20.94], [-3.38, 4.78, 22.63], [-1.69, 8.37, 22.63], [-1.69, 7.17, 24.32], [-3.38, 5.98, 24.32], [-3.37, 4.74, 26.02], [-1.71, 8.38, 26.03], [-1.75, 7.19, 27.71], [-3.36, 5.91, 27.74], [-3.39, 4.82, 29.59], [-1.97, 8.09, 29.61], [-8.45, 2.12, 7.8], [-0.0, 1.12, 7.27], [-0.0, 4.78, 9.1], [-8.45, 3.61, 9.12], [-8.45, 2.38, 10.82], [-10.14, 1.19, 10.8], [0.0, 0.0, 12.49], [-8.45, 3.59, 12.49], [-8.45, 2.39, 14.18], [0.0, 1.2, 14.18], [0.0, 0.0, 15.87], [-8.45, 3.59, 15.87], [-8.45, 2.39, 17.56], [0.0, 1.2, 17.56], [0.0, 4.78, 19.25], [-8.45, 3.59, 19.25], [-8.45, 2.39, 20.94], [0.0, 1.2, 20.94], [0.0, 0.0, 22.63], [-8.45, 3.59, 22.63], [-8.45, 2.39, 24.32], [0.0, 1.2, 24.32], [-10.14, 9.55, 26.04], [-8.46, 3.57, 26.01], [-8.45, 2.38, 27.7], [-10.09, 1.15, 27.79], [-9.82, 0.19, 29.63], [-8.56, 3.62, 29.38], [-8.45, 6.9, 7.8], [-0.0, 5.9, 7.27], [-0.0, 9.56, 9.1], [-8.45, 8.39, 9.12], [-8.45, 7.16, 10.82], [-10.14, 5.97, 10.8], [0.0, 4.78, 12.49], [-8.45, 8.37, 12.49], [-8.45, 7.17, 14.18], [0.0, 5.98, 14.18], [0.0, 4.78, 15.87], [-8.45, 8.37, 15.87], [-8.45, 7.17, 17.56], [0.0, 5.98, 17.56], [0.0, 9.56, 19.25], [-8.45, 8.37, 19.25], [-8.45, 7.17, 20.94], [0.0, 5.98, 20.94], [0.0, 4.78, 22.63], [-8.45, 8.37, 22.63], [-8.45, 7.17, 24.32], [0.0, 5.98, 24.32], [-0.0, 4.79, 25.98], [-8.44, 8.38, 26.02], [-8.42, 7.19, 27.68], [-0.02, 6.08, 27.6], [-0.04, 4.9, 29.12], [-8.27, 8.23, 29.53], [-7.05, 1.98, 43.2], [-3.0, 3.58, 42.47], [-5.64, 1.98, 41.7], [-6.82, 0.39, 40.74], [-3.02, 1.98, 39.79], [-5.51, 0.39, 38.99], [-6.76, 1.98, 38.09], [-2.97, 3.59, 37.21], [-5.48, 1.96, 36.33], [-6.77, 0.38, 35.47], [-2.92, 1.98, 34.54], [-5.41, 0.39, 33.79], [-6.64, 1.98, 32.81], [-2.79, 3.55, 31.93], [-5.15, 1.82, 31.26], [-1.98, 1.98, 43.2], [-8.07, 3.58, 42.47], [-0.57, 1.98, 41.7], [-1.75, 0.39, 40.74], [-8.09, 1.98, 39.79], [-0.44, 0.39, 38.99], [-1.69, 1.98, 38.09], [-8.04, 3.59, 37.21], [-0.41, 1.96, 36.33], [-1.69, 0.38, 35.47], [-7.98, 1.98, 34.52], [-0.35, 0.4, 33.74], [-1.6, 1.98, 32.81], [-7.83, 3.59, 31.92], [-0.06, 1.91, 31.26], [-7.05, 5.17, 43.2], [-3.0, 6.77, 42.47], [-5.64, 5.17, 41.7], [-6.82, 3.58, 40.74], [-3.02, 5.17, 39.79], [-5.51, 3.57, 38.99], [-6.76, 5.17, 38.09], [-2.97, 6.78, 37.21], [-5.48, 5.15, 36.33], [-6.75, 3.57, 35.45], [-2.92, 5.17, 34.53], [-5.4, 3.57, 33.7], [-6.62, 5.16, 32.8], [-2.72, 6.74, 31.85], [-5.24, 5.35, 31.15], [-1.98, 5.17, 43.2], [-8.07, 6.77, 42.47], [-0.57, 5.17, 41.7], [-1.75, 3.58, 40.74], [-8.09, 5.17, 39.79], [-0.44, 3.57, 38.99], [-1.69, 5.17, 38.09], [-8.04, 6.78, 37.21], [-0.41, 5.15, 36.33], [-1.68, 3.57, 35.46], [-8.0, 5.18, 34.52], [-0.35, 3.56, 33.73], [-1.6, 5.15, 32.79], [-7.82, 6.76, 31.82], [-10.16, 5.09, 31.26], [-7.05, 8.36, 43.2], [-3.0, 0.39, 42.47], [-5.64, 8.36, 41.7], [-6.82, 6.77, 40.74], [-3.02, 8.36, 39.79], [-5.51, 6.76, 38.99], [-6.76, 8.36, 38.09], [-2.97, 0.41, 37.21], [-5.48, 8.34, 36.33], [-6.77, 6.76, 35.46], [-2.93, 8.35, 34.51], [-5.42, 6.74, 33.77], [-6.68, 8.35, 32.83], [-2.77, 0.39, 31.9], [-5.1, 8.35, 31.39], [-1.98, 8.36, 43.2], [-8.07, 0.39, 42.47], [-0.57, 8.36, 41.7], [-1.75, 6.77, 40.74], [-8.09, 8.36, 39.79], [-0.44, 6.76, 38.99], [-1.69, 8.36, 38.09], [-8.04, 0.41, 37.21], [-0.41, 8.34, 36.33], [-1.69, 6.76, 35.46], [-8.01, 8.36, 34.51], [-0.36, 6.75, 33.73], [-1.61, 8.36, 32.85], [-7.74, 0.43, 31.8], [-0.06, 8.41, 31.34]], "largest_force_eV_per_A": 0.047}, "notes_on_the_results": {"warnings": ["Alone, the slab of BAs has states deep in its gap, as a face that isn't fully reconstructed does. Its bare levels, the dipole and the work may therefore be far from a real surface's, and so may the line-up where the crystals hardly bond."]}, "run_times": ["structure search with the learned potential PET-MAD and D3 (258 atoms): 568 s on 16 vCPUs (AMD EPYC).", "r²SCAN+rVV10 potentials and edges of a bulk crystal in our DFT code (2 atoms): 4 s on 16 vCPUs (AMD EPYC).", "HSE06 band edges of a bulk crystal in our DFT code (2 atoms): 8 s on 16 vCPUs (Intel Xeon).", "r²SCAN+rVV10 relaxation of a slab in our DFT code, 7 runs (90 to 258 atoms): 91 to 1,614 s each on 16 vCPUs (AMD EPYC).", "r²SCAN+rVV10 single point of a slab in our DFT code, 3 runs (258 atoms): 343 to 471 s each on 60 vCPUs (AMD EPYC).", "r²SCAN+rVV10 single point of a slab in our DFT code, 4 runs (90 to 168 atoms): 38 to 233 s each on 16 vCPUs (AMD EPYC)."]}